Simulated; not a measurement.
{"property": "nucleation of a metal on a surface: a small cluster, flat against heaped", "metal": "Al", "atoms": 3, "substrate": "monolayer 1T-SnS₂", "series": ["Al clusters on monolayer 1T-SnS₂, by the number of atoms", "Clusters of 3 atoms on monolayer 1T-SnS₂, by the metal", "Clusters of 3 Al atoms, by the substrate"], "slab": "It's one free-standing layer. Its cell has 48 atoms.", "method": "Plane-wave PAW DFT, with a dipole correction, a 2×2 k-mesh and 0.03 eV of Gaussian smearing, from which the energies are extrapolated to none. r²SCAN+rVV10 (cutoff 450 eV) chose the structures. PBEsol (420 eV) and rev-vdW-DF2 (420 eV) relaxed those again wherever they give a value, with no wider search. Each of these has its own lattice constant. In the DFT code each final energy had a search for lower electronic states with collinear spins, which doesn't try every magnetic order. There is no spin–orbit, zero-point or thermal term, and no vibrations were calculated. The free atom is in each method's lowest state, which needn't be the real atom's.", "search": "The learned potentials PET-MAD-S v1.6.0 and PET-OMat-S v1.0.0 (with D3) and a third one relaxed 370 random, grown and altered starts, and any that split or came within 4.3 Å of its periodic image was dropped. r²SCAN+rVV10 at 450 eV on a 1×1 k-mesh shifted off Γ began to relax 18 of their low structures, and went on with 6, of which 4 had the full settings. A potential also chose some of the relaxations' steps, but every structure here ends on DFT's own forces (at most 0.06 eV/Å, or 0.08 in the other relaxed methods).", "definitions": "A cluster is heaped if an atom sits on top of others, or stands over 1.2 Å above one and clearly further from the slab, so an upright one counts. Any other is called flat, and can be tilted, puckered or even three-dimensional. Either may be a saddle. One under which a bond of the slab has parted counts apart, as reacted. Reactions, alloying and defects weren't searched for. But for their difference, the energies are of the lower of flat and heaped, and a positive binding is a gain.", "known_errors": "This method missed our own marks against measurements. In r²SCAN+rVV10, dimers' binding on metals had a median error of 47% (0.09 eV; always guessing the measured median gives 34%), too strong in 6 of 14, with the right sign in 10 of 11 changes over 0.1 eV. Lone atoms' binding, nearly all on metals, had a median error of 26% (0.53 eV; always guessing the measured median gives 15%), too strong in 21 of 26, with the right sign in 48 of 62 changes over 0.1 eV. Whether the flat cluster of six is the lower gave the observed wetting in 50 of 59 pairs, and wrongly said 'wets' in 9 and 'does not wet' in 0, while guessing that metals alone are wetted gets 50. No nitride, silica or passivated face was among these. A search of twice the effort from another seed, on 25 random pairs of this sort, ended over 0.1 eV lower for 8 of 129 structures and as much higher for 1 (by at most 1.2 eV, or 11% of that one's binding against free atoms). It found 6 forms that the first hadn't, and missed 3. With a denser mesh (and a metal one layer thicker) or a wider sheet, the binding per atom of 12 clusters of four against free atoms moved by at most 0.09 eV (2%). Heaped less flat moved by at most 0.11 eV (10% of its mean size), but for one case whose new search missed the lowest heap, by 2.0 eV.", "doubts": ["Some of these results are doubtful; see the notes after them."], "note": "Its flat form's atoms differ in height by 1.3 Å, so that form isn't a level layer.", "energies_eV": {"heaped less flat, for the whole cluster (positive if flat is lower)": {"r²SCAN+rVV10": -0.48, "PBEsol": -0.28}, "binding per atom, against lone adatoms": {"r²SCAN+rVV10": 0.34, "PBEsol": 0.13}, "binding of the last atom, against a lone adatom": {"r²SCAN+rVV10": 0.87, "PBEsol": 0.43}, "energy per atom over the bulk metal": {"r²SCAN+rVV10": 0.97, "PBEsol": 0.78}, "binding per atom, against free atoms": {"r²SCAN+rVV10": 2.77, "PBEsol": 3.03}}, "agreement_on_the_sign": {"heaped less flat, for the whole cluster (positive if flat is lower)": "all 2 methods agree", "binding per atom, against lone adatoms": "all 2 methods agree"}, "changes_of_form": ["In rev-vdW-DF2 the heaped cluster fell apart."], "reacted_over_the_lowest_intact_in_r²SCAN+rVV10_eV": -5.23, "structures_in_r²SCAN+rVV10": {"surface_cell_ang": [[14.62, 0.0], [7.31, 12.66]], "flat": {"shape": "planar", "raised_atoms": 0, "distances_between_neighbours_ang": [2.55, 2.55], "each_atom's_nearest_in_the_slab_ang": ["S 2.29, S 2.32, S 2.47", "S 2.29, S 2.32, S 2.47", "S 2.51"], "heights_over_the_clean_slab's_highest_atom_but_H_ang": [1.27, 1.27, 2.58], "largest_move_of_a_slab_atom_but_H_ang": 0.22, "bader_charge_e": 3.35, "atoms'_Hirshfeld_moments_muB": [0.0, 0.0, 0.0], "moment_of_the_cell_muB": 0.0, "work_function_eV": 4.61, "binding_within_the_cluster_lifted_off_and_frozen_eV": 3.75, "binding_of_that_frozen_cluster_to_the_slab_eV": 4.09, "distance_to_its_periodic_image_ang": 10.9, "atoms_from_its_middle_ang": ["Al -1.87 0.38 -0.44", "Al 1.87 0.38 -0.44", "Al 0.00 -0.76 0.87"], "nearest_slab_atoms_ang": ["S -3.59 -0.62 -1.58", "S 3.59 -0.62 -1.58", "S 1.89 2.43 -1.54", "S -1.89 2.43 -1.54", "S 0.00 -0.69 -1.63"]}, "heaped": {"shape": "planar", "raised_atoms": 1, "distances_between_neighbours_ang": [2.58, 2.68], "each_atom's_nearest_in_the_slab_ang": ["S 2.28, S 2.28, S 2.33", "S 2.46", "S 2.34, S 2.34, S 2.37"], "heights_over_the_clean_slab's_highest_atom_but_H_ang": [0.39, 2.32, 1.27], "largest_move_of_a_slab_atom_but_H_ang": 0.84, "bader_charge_e": 3.89, "atoms'_Hirshfeld_moments_muB": [0.0, 0.0, 0.0], "moment_of_the_cell_muB": 0.0, "work_function_eV": 4.72, "binding_within_the_cluster_lifted_off_and_frozen_eV": 3.59, "binding_of_that_frozen_cluster_to_the_slab_eV": 4.73, "distance_to_its_periodic_image_ang": 11.2, "atoms_from_its_middle_ang": ["Al -1.75 -1.01 -0.94", "Al -0.14 -0.08 1.00", "Al 1.89 1.09 -0.06"], "nearest_slab_atoms_ang": ["S -1.72 -3.29 -1.05", "S -3.71 0.15 -1.05", "S 0.22 0.13 -1.43", "S 3.71 0.15 -1.19", "S 1.98 3.14 -1.19", "Sn -1.74 -1.00 -3.63"]}, "reacted": {"shape": "planar", "distances_between_neighbours_ang": [3.35, 3.4, 3.48], "each_atom's_nearest_in_the_slab_ang": ["S 2.20, S 2.27, S 2.28", "S 2.21, S 2.23, S 2.30", "S 2.21, S 2.26, S 2.27"], "heights_over_the_clean_slab's_highest_atom_but_H_ang": [0.22, 0.32, 0.16], "slab_bonds_parted": {"S–Sn": 7}, "largest_move_of_a_slab_atom_but_H_ang": 1.29, "bader_charge_e": 6.78, "atoms'_Hirshfeld_moments_muB": [0.0, 0.0, 0.0], "moment_of_the_cell_muB": 1.0, "highest_filled_and_lowest_empty_level_on_the_mesh_from_the_vacuum_eV": [-5.47, -5.08], "distance_to_its_periodic_image_ang": 11.1, "atoms_from_its_middle_ang": ["Al -0.04 -1.98 -0.01", "Al -1.68 0.95 0.08", "Al 1.72 1.03 -0.07"], "nearest_slab_atoms_ang": ["S -1.72 -1.04 1.05", "S 0.04 2.23 0.72", "S 2.05 -1.16 0.37", "S 3.70 2.15 -0.08", "S -0.01 -4.26 -0.06", "S -3.66 2.11 -0.04", "Sn 1.65 1.05 -2.72", "Sn -0.15 -2.03 -2.69", "Sn -1.86 0.98 -2.64"]}}, "lone_adatom": {"binding_against_the_free_atom_eV": {"r²SCAN+rVV10": 2.43, "PBEsol": 2.91, "rev-vdW-DF2": 2.72}, "in_r²SCAN+rVV10": {"each_atom's_nearest_in_the_slab_ang": ["S 2.62, S 2.62, S 2.62"], "heights_over_the_clean_slab's_highest_atom_but_H_ang": [1.63], "largest_move_of_a_slab_atom_but_H_ang": 0.07, "bader_charge_e": 1.0, "atoms'_Hirshfeld_moments_muB": [0.0], "moment_of_the_cell_muB": 0.0, "work_function_eV": 5.0}}, "free_atom's_unpaired_electrons": {"r²SCAN+rVV10": 1.0, "PBEsol": 1.0, "rev-vdW-DF2": 1.0, "HSE06+D3(BJ)": 1.0}, "bulk_metal_cohesive_energy_eV": {"r²SCAN+rVV10": 3.74, "PBEsol": 3.81, "rev-vdW-DF2": 3.35}, "clean_slab_in_r²SCAN+rVV10": {"band_edges_from_the_vacuum_on_a_3x3_mesh_through_Gamma_eV": [-7.12, -5.16]}, "other_runs": "Those of the lone adatom, the clean slab and the other references are in this pair's record of two atoms, and each smaller cluster's in its own.", "notes_on_the_results": {"doubts": ["The lone adatom is only metastable. A separate search found one that stretches or opens a bond of the surface, and is more strongly bound by 1.08 eV in PBEsol (27% of its binding), 1.12 eV in rev-vdW-DF2 (29% of its binding) and 1.30 eV in r²SCAN+rVV10 (35% of its binding).", "With 2 and 3 Al a reacted structure lies lower in r²SCAN+rVV10, so the intact ones that the energies use are only metastable.", "The program questioned the state or energy of the lone adatom in HSE06+D3(BJ) (excitonic_instability)."]}, "run_times": ["relaxations with a learned potential, and not DFT, 3 runs (51 atoms): 1 to 24 s each on one shared H100.", "search for a cluster's structures on the learned potential PET-MAD-S v1.6.0 (51 atoms): 435 s on 8 vCPUs (AMD EPYC).", "search for a cluster's structures on the learned potential PET-OMat-S v1.0.0 (51 atoms): 179 s on 8 vCPUs (Intel Xeon).", "r²SCAN+rVV10 points of a first look at a cluster, in the DFT code, 7 runs (51 atoms): 62 to 206 s each on 8 vCPUs (AMD EPYC, Intel Xeon).", "r²SCAN+rVV10 points of a first look at a cluster (first steps chosen on PET-MAD-S v1.6.0, corrected to them), in the DFT code, 4 runs (51 atoms): 93 to 199 s each on 8 vCPUs (AMD EPYC, AMD EPYC 9755, Intel Xeon).", "r²SCAN+rVV10 points of a first look at a cluster (first steps chosen on PET-OMat-S v1.0.0, corrected to them), in the DFT code, 7 runs (51 atoms): 87 to 331 s each on 8 vCPUs (AMD EPYC, Intel Xeon).", "r²SCAN+rVV10 points that relax a cluster (first steps chosen on PET-MAD-S v1.6.0, corrected to them), in the DFT code, 2 runs (51 atoms): 33 to 976 s each on 8 vCPUs (AMD EPYC).", "r²SCAN+rVV10 points that relax a cluster (first steps chosen on PET-OMat-S v1.0.0, corrected to them), in the DFT code, 3 runs (51 atoms): 44 to 765 s each on 8 vCPUs (AMD EPYC).", "r²SCAN+rVV10 points that relax a cluster, in the DFT code (51 atoms): 42 s on 8 vCPUs (AMD EPYC).", "r²SCAN+rVV10 points that relax a cluster, with the search for lower states (first steps chosen on PET-MAD-S v1.6.0, corrected to them), in the DFT code (51 atoms): 153 s on 16 vCPUs (AMD EPYC).", "r²SCAN+rVV10 points that relax a cluster, with the search for lower states (first steps chosen on PET-OMat-S v1.0.0, corrected to them), in the DFT code, 2 runs (51 atoms): 328 to 736 s each on 16 vCPUs (AMD EPYC, Intel Xeon).", "r²SCAN+rVV10 points that relax a cluster, with the search for lower states, in the DFT code (51 atoms): 306 s on 16 vCPUs (AMD EPYC).", "PBEsol points that relax a cluster, with the search for lower states (first steps chosen on PET-OMat-S v1.0.0, corrected to them), in the DFT code (51 atoms): 177 s on 16 vCPUs (Intel Xeon).", "rev-vdW-DF2 points that relax a cluster, with the search for lower states (first steps chosen on PET-OMat-S v1.0.0, corrected to them), in the DFT code (51 atoms): 179 s on 16 vCPUs (AMD EPYC).", "r²SCAN+rVV10 single points of a cluster lifted off its slab, with the search for lower states, in the DFT code, 2 runs (3 atoms): 64 s each on 8 vCPUs (AMD EPYC 9755).", "PBEsol points that relax a cluster, with the search for lower states (first steps chosen on PET-MAD-S v1.6.0, corrected to them), in the DFT code (51 atoms): 182 s on 16 vCPUs (Intel Xeon).", "rev-vdW-DF2 points that relax a cluster, with the search for lower states (first steps chosen on PET-MAD-S v1.6.0, corrected to them), in the DFT code (51 atoms): 195 s on 16 vCPUs (AMD EPYC).", "rev-vdW-DF2 points that relax a cluster, with the search for lower states, in the DFT code (51 atoms): 311 s on 16 vCPUs (AMD EPYC)."]}